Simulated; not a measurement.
{"formula": "Sr3Pd2O6", "space_group": "C2/c", "property": "lattice thermal conductivity", "of": {"temperature_K": 300}, "method": {"name": "the phonons' Boltzmann equation with three-phonon, four-phonon and isotope scattering, and wave-like tunnelling between branches, on forces from r²SCAN", "program": "The DFT code, phono3py 4.13 and FourPhonon 1.3, with our own scripts for the force constants", "known_error": "In our test of r²SCAN near 300 K on 44 crystals that are bonded in three dimensions, it lay typically 13% above single crystals' measured values and 50% above polycrystals', and one in ten was off by a factor of 2."}, "notes": ["The crystal is taken as perfectly ordered, and any mixing of its elements on one kind of site, as in a solid solution, would usually lower the conductivity, and greatly if their masses differ widely.", "The conductivity is a mean over directions, for the perfect lattice as it is at 0 K, whether or not that survives to this temperature.", "The force constants were fitted to the forces in 70 randomly displaced supercells, with Born charges found by perturbation theory with r²SCAN.", "The strongest bonds set the cubic forces' share, which says little of a loosely held atom.", "The carriers' medians are weighted by the heat that each mode carries, and that of the free path needn't be the product of the other two. These medians follow whichever modes still carry the heat, so more scattering can raise them.", "Branches are counted from the lowest at each wavevector.", "The phonons' mesh has 250 wavevectors, and a listed mode's share of the heat is that of all its equivalent wavevectors together. The modes nearest Γ also stand for the longer waves that the mesh misses, so their shares, and those of the lowest frequencies, depend on the mesh.", "Tunnelling between branches is in the conductivity, and is left out of the shares of the heat and of the medians.", "An element's sites are numbered in the order in which the structure lists them.", "Wavevectors q are in the reciprocal axes of the conventional cell.", "The remaining notes are on the crystal's structure and ground state.", "In our tests on compounds of Rh, Ir, Pd, Pt or Au with oxygen or a halogen, the gap in r²SCAN was typically 30 to 50% narrower than HSE06's, which may itself be too wide."], "structure": {"cell": {"a": 9.382, "b": 9.823, "c": 6.738, "beta": 90.57}, "sites": [["Sr", "4e", 0, 0.0964, 0.25], ["Sr", "8f", 0.1849, 0.4254, 0.3735], ["Pd", "4c", 0.25, 0.25, 0], ["Pd", "4e", 0, 0.6836, 0.25], ["O", "8f", 0.0555, 0.331, 0.0436], ["O", "8f", 0.1532, 0.07, 0.933], ["O", "8f", 0.2168, 0.3158, 0.7187]], "relaxed_in": "r²SCAN", "starting_structure": "a guess, made by putting other elements into another crystal's structure, and relaxing or resizing it with learned potentials"}, "values": {"conductivity_W_per_m_K": 5.0, "conductivity_by_axis_W_per_m_K": {"a": 5.5, "b": 3.8, "c": 5.8}, "principal_conductivities_W_per_m_K": [3.8, 4.5, 6.7], "isotopically_pure_conductivity_W_per_m_K": 5.0, "conductivity_in_100_nm_grains_W_per_m_K": 3.6, "conductivity_by_axis_within_one_100_nm_grain_W_per_m_K": {"a": 4.0, "b": 2.6, "c": 4.2}, "frequency_below_which_heat_is_carried_in_100_nm_grains_cm-1": {"50%": 73, "90%": 185}, "percent_of_heat_by_the_lowest_three_branches_in_100_nm_grains": 64, "lattice_thermal_diffusivity_mm2_per_s": 2.1, "isochoric_heat_capacity_MJ_per_m3_K": 2.41, "heat_carriers": {"median_free_path_nm": 32, "median_speed_km_per_s": 2.8, "median_lifetime_ps": 9.8, "percent_of_heat_capacity_that_carries_half_the_heat": 0.97}, "frequency_below_which_heat_is_carried_cm-1": {"50%": 63, "90%": 161}, "percent_of_heat_by_frequency_cm-1": {"0 to 50": 34, "50 to 100": 45, "100 to 150": 9, "150 to 200": 5, "200 to 250": 1, "250 to 300": 2, "over 300": 3}, "percent_of_heat_by_branch": {"1": 23, "2": 27, "3": 24, "4": 4, "5": 2, "6": 1, "7 to 66": 20}, "modes_that_carry_the_most_heat": [{"branch": 3, "at": "q = (1/5, 0, 0)", "equivalent_wavevectors": 2, "frequency_cm-1": 37, "speed_km_per_s": 5.1, "lifetime_ps": 33, "percent_of_heat": 3.1}, {"branch": 3, "at": "q = (1/5, 1/5, 0)", "equivalent_wavevectors": 4, "frequency_cm-1": 51, "speed_km_per_s": 4.9, "lifetime_ps": 16, "percent_of_heat": 2.4}, {"branch": 3, "at": "q = (0, 1/5, 0)", "equivalent_wavevectors": 2, "frequency_cm-1": 34, "speed_km_per_s": 5.0, "lifetime_ps": 29, "percent_of_heat": 2.4}, {"branch": 3, "at": "q = (0, 1/5, 1/5)", "equivalent_wavevectors": 4, "frequency_cm-1": 63, "speed_km_per_s": 4.9, "lifetime_ps": 12, "percent_of_heat": 2.4}, {"branch": 2, "at": "q = (1/5, 1/5, 0)", "equivalent_wavevectors": 4, "frequency_cm-1": 31, "speed_km_per_s": 3.1, "lifetime_ps": 37, "percent_of_heat": 2.3}, {"branch": 3, "at": "q = (0, 0, 1/5)", "equivalent_wavevectors": 2, "frequency_cm-1": 54, "speed_km_per_s": 5.2, "lifetime_ps": 15, "percent_of_heat": 2.2}, {"branch": 2, "at": "q = (1/5, 0, 0)", "equivalent_wavevectors": 2, "frequency_cm-1": 23, "speed_km_per_s": 3.4, "lifetime_ps": 50, "percent_of_heat": 2.1}, {"branch": 2, "at": "q = (0, 0, 1/5)", "equivalent_wavevectors": 2, "frequency_cm-1": 33, "speed_km_per_s": 3.3, "lifetime_ps": 34, "percent_of_heat": 2.1}], "heat_capacity_weighted_anharmonic_linewidth_percent_of_frequency": 1.5, "cubic_forces_at_classical_thermal_displacements_percent_of_harmonic": 16, "four_phonon_percent_of_heat_carrying_phonons_scattering": 5, "tunnelling_percent_of_conductivity": 7}, "ground_state": {"method": "r²SCAN", "program": "dft", "energy_above_hull_meV_per_atom": 0, "magnetic_order": "none"}, "notes_on_the_results": {"notes": ["The direction of the lowest principal value lies along b.", "The conductivity would be 5% higher without four-phonon scattering, and unchanged in the relaxation-time approximation.", "Our own correction for the longest sound waves, which phono3py's mesh samples poorly, gives 14% of the conductivity.", "The grains' walls are taken to scatter every phonon. The conductivity in grains includes 0.33 W/(m K) of tunnelling, which was calculated again with the walls' scattering added to the modes' widths. The values by axis within one grain include tunnelling.", "Tunnelling isn't calculated again for the mean values without four-phonon scattering and with one isotope of each element, but is held at 0.33 W/(m K).", "By the fitted force constants, the lowest optical mode at Γ is 98 cm⁻¹, with 43% of its kinetic energy on Sr (23% on Sr1 and 20% on Sr2), 41% on Pd (41% on Pd2) and 17% on O; and the lowest mode of the waves that double the cell, at q = (1/2, 1/2, 0), is 57 cm⁻¹, with 49% of its kinetic energy on Sr (42% on Sr2), 37% on Pd (26% on Pd2 and 12% on Pd1) and 13% on O. A mode can be low because its atoms are heavy, so these shares needn't show which atom is held most loosely.", "A separate calculation of its harmonic spectrum, by frozen waves, found no imaginary mode at its own wavevectors."]}, "run_times": {"this_property": ["Drawing of randomly displaced supercells: 2 s on 4 vCPUs (AMD EPYC).", "r²SCAN single point, 74 runs: from 8 s (88 atoms, 4 k-points) to 55 s (110 atoms, 12 k-points) on 16 vCPUs (AMD EPYC), summing to 30 min.", "r²SCAN DFPT permittivity and Born charges with their ground state (22 atoms, 48 k-points, further k-points of its own for the field's response): 39 s on 16 vCPUs (AMD EPYC).", "phono3py and FourPhonon, phonon Boltzmann transport with three-phonon scattering and randomly sampled four-phonon processes, after a fit of force constants to given forces (22 atoms, 250 three-phonon q-points): 5.9 min on 16 vCPUs (AMD EPYC).", "Together these used 9.8 vCPU-hours."]}}